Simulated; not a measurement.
{"material": "Pnna GeAsSe(001) on P2₁ HfZrO₄(001) [ferroelectric hafnia (100)]", "family": "junctions of semiconductors and insulators", "design": {"substrate": "HfZrO4 P2_1", "film": "GeAsSe", "fit": 1}, "method": "One abrupt interface between two stoichiometric slabs in vacuum, at 0 K, with the film strained to the substrate. Indices are on the axes of each space group's standard setting. Each crystal was relaxed beforehand in r²SCAN+rVV10 in VASP. The learned potential PET-MAD ranked its faces and endings, and with D3 chose the arrangement, and but for magnetic metals and some other magnets set the film's thinning and inner displacements and each slab's far face, which DFT holds as they are. r²SCAN+rVV10 in our DFT code (PAW, 480 eV, dipole correction) relaxed up to 6 Å on each side of the interface, and the same atoms of each slab alone, for up to three pairs of endings. The values are those of the pair with the highest work of separation less the cost of its two cuts, which is the potential's less what the bare slabs gain in DFT. Band edges are those of the unstrained bulk crystals in HSE06, plus any spin–orbit shift from r²SCAN in VASP, lined up by the atoms' potentials in each slab's middle, and followed to the interface along any field there.", "check_against_measurements": {"summary": "The valence offsets were compared with published measurements on 103 pairs, whatever face was measured, and the conduction offsets on 40, many of them derived from measured gaps. They were 0.91 and 0.93 eV off (root mean square). Half of the valence offsets were within 0.38 eV, but 19 missed by over 1 eV, and the worst by 3.9 eV. Sorted afterwards, those with a face that is said to be made neutral by a partly filled plane, or with a warning of a field, did no better than predicting no change, and those with a gap of over 6 eV were about 1.2 eV off. The work and the dipole are unchecked. About a fifth of the library was added after this comparison: most of its magnets, ordered alloys and semimetals, every crystal of over 24 atoms, and those with Pr, Nd or a noble gas.", "properties": {"valence offset": {"bar": "missed, with a mean error in a change of 0.92 eV, against a bar of 0.35 and 1.76 for predicting no change", "least_change_taken_as_resolved": "0.95 eV"}, "conduction offset": {"bar": "missed, with a mean error in a change of 0.70 eV, against a bar of 0.35 and 1.42 for predicting no change", "least_change_taken_as_resolved": "0.95 eV"}}}, "warnings": ["HfZrO₄ is a small ordered cell, which stands for a crystal whose mixed atoms are usually disordered. Its gap and band edges may differ from a random one's by a few tenths of an eV.", "Nothing tests whether the two crystals would react, or whether this interface could be grown. Other faces, endings or oxygen contents can give very different values."], "caution": "Some of these results are doubtful; see the notes after them.", "substrate": {"formula": "HfZrO4", "space_group": "P2_1", "lattice_lengths_A": [5.039, 5.06, 5.247], "face": "(001)", "cells_in_the_ending": 1, "outer_planes_before_relaxing": "O, O at 0.5 Å, Hf at 1.0 Å, Hf at 1.4 Å", "hse06_gap_eV": 5.72, "r2scan_rvv10_gap_without_spin_orbit_coupling_eV": 4.6, "spin_orbit_coupling_included": true, "bare_ionisation_energy_eV": 8.74, "bare_electron_affinity_eV": 3.02}, "film": {"formula": "GeAsSe", "space_group": "Pnna", "lattice_lengths_A": [5.091, 10.189, 11.843], "face": "(001)", "cells_in_the_ending": 1, "outer_planes_before_relaxing": "As₂Se₂, Ge₃ at 1.6 Å, Ge at 1.8 Å", "note": "The lattice lengths are the unstrained crystal's, and the bare levels the strained film's.", "hse06_gap_eV": 2.28, "r2scan_rvv10_gap_without_spin_orbit_coupling_eV": 1.83, "spin_orbit_coupling_included": true, "bare_ionisation_energy_eV": 6.01, "bare_electron_affinity_eV": 3.73}, "fit": "1 cell of GeAsSe(001) on 2 of HfZrO₄(001), with [100] along [100], in 51.0 Å² and 144 atoms; the film is strained by −0.7% and −1.0% in the plane and +1.1% along its normal", "values": {"valence_offset_eV": 1.86, "conduction_offset_eV": -1.58, "work_of_separation_J_per_m2": 0.49, "shortest_distance_across_A": 2.94, "interface_dipole_eV": -0.87, "alignment": "straddling (type I), with the lower conduction edge in GeAsSe and the higher valence edge in GeAsSe"}, "standard_errors": {"work_of_separation_J_per_m2": 0.01, "valence_offset_eV": 0.05, "conduction_offset_eV": 0.05, "interface_dipole_eV": 0.04, "shortest_distance_across_A": 0.01}, "definitions": {"valence_offset_eV": "The film's valence edge less the substrate's.", "conduction_offset_eV": "The film's conduction edge less the substrate's.", "work_of_separation_J_per_m2": "The energy to part the interface into two relaxed slabs, with the film still strained.", "shortest_distance_across_A": "The shortest distance between an atom of the substrate and one of the film.", "interface_dipole_eV": "How far joining raises the film's levels against the substrate's, from where a common vacuum level puts them.", "standard_errors": "Rough allowances for tied endings, a field in a slab, charge in r²SCAN's bands or a semimetal's gap on the k-mesh. They aren't statistical, and leave out the method's own error."}, "search": ["the learned potential PET-MAD, with D3's dispersion, relaxed 64 placings of 2 pairs of endings, and has a work of separation of 0.49 J/m² for this one", "HfZrO₄ ends, before relaxing and in one cell of its face, in O, O at 0.5 Å, Hf at 1.0 Å, Hf at 1.4 Å", "GeAsSe ends, before relaxing and in one cell of its face, in As₂Se₂, Ge₃ at 1.6 Å, Ge at 1.8 Å", "HfZrO₄'s indices are on its ordered cell's axes, and its (001) is the (100) face of its parent ferroelectric hafnia"], "other_endings": ["in the same DFT with HfZrO₄ ending in O, O at 0.5 Å, Zr at 1.1 Å, Zr at 1.4 Å, which ranks 0.01 J/m² behind: valence offset +1.77 eV, conduction offset −1.67 eV, dipole −0.80 eV and work of separation 0.47 J/m² (its joined cell's furthest atom, of O, moved 0.60 Å)", "another pair of endings ties with the first, in this ranking or in the potential's alone, so its values could have come first"], "bonding": "shortest distance across 2.94 Å (Se–O, the film's atom first); contacts within 1.17 times their covalent radii and 0.7 Å of both atoms' shortest: As–Hf 3.9 per nm² at 3.24–3.27 Å, Se–Hf 3.9 per nm² at 3.32–3.36 Å", "structure": {"cell_A": [[5.039, 0.0, 0.0], [0.0, 10.121, 0.0], [0.0, 0.0, 57.6]], "symbols": "O O Zr Zr O O O O Hf Hf O O O O Zr Zr O O O O Hf Hf O O O O Zr Zr O O O O Hf Hf O O O O Zr Zr O O O O Hf Hf O O O O Zr Zr O O O O Hf Hf O O O O Zr Zr O O O O Hf Hf O O O O Zr Zr O O O O Hf Hf O O O O Zr Zr O O O O Hf Hf O O Se Se As As Ge Ge Ge Ge As As Se Se Se Se As As Ge Ge Ge Ge As As Se Se Se Se As As Ge Ge Ge Ge As As Se Se Se Se As As Ge Ge Ge Ge As As Se Se", "substrate_atoms": 96, "positions_from_the_learned_potential_A": [[5.01, 1.25, 6.94], [2.55, 3.94, 7.12], [3.82, 2.53, 7.9], [1.22, 5.11, 8.05], [2.29, 1.61, 8.75], [4.96, 3.79, 9.02], [4.92, 1.27, 9.55], [2.31, 4.19, 9.87], [1.2, 2.53, 10.48], [3.86, 5.08, 10.8], [2.83, 1.75, 11.37], [0.19, 3.79, 11.78], [0.18, 1.27, 12.1], [2.89, 4.36, 12.58], [3.86, 2.51, 13.12], [1.18, 5.04, 13.45], [2.14, 1.83, 13.98], [4.84, 3.78, 14.52], [4.83, 1.25, 14.69], [2.17, 4.34, 15.21], [1.16, 2.52, 15.74], [3.87, 5.05, 16.07], [2.86, 1.8, 16.59], [0.2, 3.78, 17.12], [0.19, 1.25, 17.29], [2.9, 4.36, 17.83], [3.86, 2.51, 18.36], [1.18, 5.04, 18.69], [2.14, 1.83, 19.22], [4.84, 3.78, 19.77], [4.83, 1.25, 19.94], [2.17, 4.34, 20.46], [1.16, 2.52, 20.98], [3.87, 5.05, 21.32], [2.86, 1.8, 21.84], [0.19, 3.79, 22.33], [0.17, 1.25, 22.63], [2.87, 4.3, 23.06], [3.84, 2.53, 23.64], [1.2, 5.03, 23.93], [2.24, 1.68, 24.54], [4.96, 3.74, 24.9], [4.93, 1.2, 25.46], [2.35, 4.1, 25.66], [1.25, 2.54, 26.32], [3.84, 5.01, 26.56], [2.59, 1.41, 27.29], [0.05, 3.74, 27.47], [5.01, 6.31, 6.94], [2.55, 9.0, 7.12], [3.82, 7.59, 7.9], [1.22, 0.05, 8.05], [2.29, 6.67, 8.75], [4.96, 8.85, 9.02], [4.92, 6.33, 9.55], [2.31, 9.25, 9.87], [1.2, 7.59, 10.48], [3.86, 0.02, 10.8], [2.83, 6.81, 11.37], [0.19, 8.85, 11.78], [0.18, 6.33, 12.1], [2.89, 9.42, 12.58], [3.86, 7.57, 13.12], [1.18, 10.1, 13.45], [2.14, 6.89, 13.98], [4.84, 8.84, 14.52], [4.83, 6.31, 14.69], [2.17, 9.4, 15.21], [1.16, 7.58, 15.74], [3.87, 10.11, 16.07], [2.86, 6.87, 16.59], [0.2, 8.84, 17.12], [0.19, 6.31, 17.29], [2.9, 9.42, 17.83], [3.86, 7.57, 18.36], [1.18, 10.1, 18.69], [2.14, 6.89, 19.22], [4.84, 8.84, 19.77], [4.83, 6.31, 19.94], [2.17, 9.4, 20.46], [1.16, 7.58, 20.98], [3.87, 10.11, 21.32], [2.86, 6.87, 21.84], [0.19, 8.85, 22.33], [0.17, 6.31, 22.62], [2.86, 9.36, 23.07], [3.84, 7.59, 23.64], [1.19, 10.09, 23.94], [2.23, 6.75, 24.54], [4.95, 8.81, 24.9], [4.91, 6.27, 25.42], [2.33, 9.18, 25.71], [1.22, 7.61, 26.32], [3.83, 10.07, 26.61], [2.52, 6.41, 27.27], [5.0, 8.71, 27.48], [4.72, 8.57, 50.66], [2.89, 1.6, 50.66], [0.41, 4.22, 50.39], [2.16, 5.95, 50.39], [3.8, 0.02, 49.17], [1.52, 2.56, 48.97], [1.05, 7.61, 48.97], [3.81, 5.09, 48.77], [0.42, 0.9, 47.56], [2.16, 9.27, 47.56], [4.7, 6.68, 47.29], [2.91, 3.49, 47.29], [0.38, 3.52, 44.61], [2.2, 6.62, 44.63], [4.68, 9.24, 44.41], [2.95, 0.9, 44.42], [1.3, 5.07, 43.1], [3.6, 7.59, 42.97], [4.03, 2.54, 42.95], [1.3, 0.02, 42.81], [4.68, 5.96, 41.5], [2.95, 4.18, 41.5], [0.4, 1.57, 41.3], [2.21, 8.58, 41.31], [4.73, 8.58, 38.62], [2.92, 1.57, 38.64], [0.43, 4.18, 38.43], [2.16, 5.96, 38.43], [3.82, 0.02, 37.12], [1.52, 2.53, 36.98], [1.08, 7.6, 36.97], [3.82, 5.07, 36.83], [0.43, 0.9, 35.51], [2.17, 9.25, 35.52], [4.72, 6.63, 35.31], [2.9, 3.52, 35.32], [0.37, 3.5, 32.6], [2.2, 6.62, 32.62], [4.68, 9.25, 32.45], [2.93, 0.9, 32.43], [1.29, 5.07, 31.11], [3.62, 7.61, 30.98], [4.0, 2.53, 30.94], [1.28, 10.11, 30.86], [4.68, 5.96, 29.54], [2.93, 4.2, 29.53], [0.39, 1.54, 29.34], [2.19, 8.56, 29.37]], "relaxed_positions_A": [[5.01, 1.25, 6.94], [2.55, 3.94, 7.12], [3.82, 2.53, 7.9], [1.22, 5.11, 8.05], [2.29, 1.61, 8.75], [4.96, 3.79, 9.02], [4.92, 1.27, 9.55], [2.31, 4.19, 9.87], [1.2, 2.53, 10.48], [3.86, 5.08, 10.8], [2.83, 1.75, 11.37], [0.19, 3.79, 11.78], [0.18, 1.27, 12.1], [2.89, 4.36, 12.58], [3.86, 2.51, 13.12], [1.18, 5.04, 13.45], [2.14, 1.83, 13.98], [4.84, 3.78, 14.52], [4.83, 1.25, 14.69], [2.17, 4.34, 15.21], [1.16, 2.52, 15.74], [3.87, 5.05, 16.07], [2.86, 1.8, 16.59], [0.2, 3.78, 17.12], [0.19, 1.25, 17.29], [2.9, 4.36, 17.83], [3.86, 2.51, 18.36], [1.18, 5.04, 18.69], [2.14, 1.83, 19.22], [4.84, 3.78, 19.77], [4.83, 1.25, 19.94], [2.17, 4.34, 20.46], [1.16, 2.52, 20.98], [3.87, 5.05, 21.32], [2.86, 1.8, 21.84], [0.2, 3.79, 22.32], [0.17, 1.25, 22.63], [2.88, 4.31, 23.05], [3.85, 2.54, 23.65], [1.21, 5.04, 23.93], [2.24, 1.7, 24.53], [4.95, 3.76, 24.89], [4.94, 1.21, 25.46], [2.36, 4.11, 25.65], [1.25, 2.55, 26.33], [3.84, 5.01, 26.56], [2.6, 1.42, 27.26], [0.06, 3.75, 27.45], [5.01, 6.31, 6.94], [2.55, 9.0, 7.12], [3.82, 7.59, 7.9], [1.22, 0.05, 8.05], [2.29, 6.67, 8.75], [4.96, 8.85, 9.02], [4.92, 6.33, 9.55], [2.31, 9.25, 9.87], [1.2, 7.59, 10.48], [3.86, 0.02, 10.8], [2.83, 6.81, 11.37], [0.19, 8.85, 11.78], [0.18, 6.33, 12.1], [2.89, 9.42, 12.58], [3.86, 7.57, 13.12], [1.18, 10.1, 13.45], [2.14, 6.89, 13.98], [4.84, 8.84, 14.52], [4.83, 6.31, 14.69], [2.17, 9.4, 15.21], [1.16, 7.58, 15.74], [3.87, 10.11, 16.07], [2.86, 6.87, 16.59], [0.2, 8.84, 17.12], [0.19, 6.31, 17.29], [2.9, 9.42, 17.83], [3.86, 7.57, 18.36], [1.18, 10.1, 18.69], [2.14, 6.89, 19.22], [4.84, 8.84, 19.77], [4.83, 6.31, 19.94], [2.17, 9.4, 20.46], [1.16, 7.58, 20.98], [3.87, 10.11, 21.32], [2.86, 6.87, 21.84], [0.2, 8.85, 22.32], [0.17, 6.31, 22.61], [2.87, 9.37, 23.06], [3.85, 7.59, 23.64], [1.2, 10.1, 23.94], [2.22, 6.78, 24.52], [4.94, 8.83, 24.9], [4.91, 6.28, 25.41], [2.32, 9.19, 25.7], [1.21, 7.62, 26.33], [3.84, 10.07, 26.6], [2.52, 6.42, 27.23], [5.0, 8.72, 27.47], [4.7, 8.57, 50.68], [2.88, 1.59, 50.68], [0.39, 4.22, 50.41], [2.14, 5.95, 50.41], [3.79, 0.02, 49.19], [1.5, 2.56, 49.0], [1.04, 7.61, 49.0], [3.79, 5.08, 48.79], [0.4, 0.9, 47.59], [2.14, 9.27, 47.59], [4.68, 6.67, 47.31], [2.9, 3.49, 47.31], [0.37, 3.52, 44.64], [2.18, 6.62, 44.65], [4.66, 9.24, 44.43], [2.93, 0.89, 44.44], [1.28, 5.07, 43.12], [3.58, 7.58, 42.99], [4.02, 2.53, 42.98], [1.28, 0.01, 42.84], [4.67, 5.95, 41.52], [2.93, 4.18, 41.52], [0.38, 1.56, 41.32], [2.2, 8.58, 41.33], [4.71, 8.58, 38.65], [2.9, 1.56, 38.66], [0.42, 4.18, 38.45], [2.14, 5.95, 38.45], [3.8, 0.02, 37.14], [1.5, 2.53, 37.0], [1.06, 7.6, 36.99], [3.8, 5.07, 36.85], [0.41, 0.9, 35.54], [2.15, 9.25, 35.54], [4.7, 6.62, 35.33], [2.89, 3.52, 35.34], [0.36, 3.48, 32.63], [2.19, 6.63, 32.66], [4.66, 9.26, 32.49], [2.92, 0.89, 32.46], [1.28, 5.06, 31.15], [3.62, 7.61, 31.02], [3.98, 2.52, 30.97], [1.27, 10.11, 30.89], [4.68, 5.95, 29.57], [2.93, 4.21, 29.56], [0.38, 1.54, 29.37], [2.19, 8.55, 29.4]], "largest_force_eV_per_A": 0.032}, "notes_on_the_results": {"known_limit": "An outer plane is only partly filled on HfZrO₄(001) (which keeps O of a plane of O₂). Such a face's bare levels may be far from a real surface's, and so may the line-up where the crystals hardly bond. The comparison with measurements didn't count these among its partly filled polar planes. Under HfZrO₄(001), the ordered cell's planes have unlike shares of its two mixed elements, where a random alloy's are alike. So the bare levels and the values there belong to that ordering and ending, and needn't be the alloy's."}, "run_times": ["structure search with the learned potential PET-MAD and D3 (144 atoms): 641 s on 16 vCPUs (AMD EPYC).", "r²SCAN+rVV10 potentials and edges of a bulk crystal in our DFT code, 2 runs (12 to 24 atoms): 9 to 32 s each on 16 vCPUs (AMD EPYC, Intel Xeon).", "HSE06 band edges of a bulk crystal in our DFT code (12 atoms): 15 s on 16 vCPUs (Intel Xeon).", "HSE06 band edges of a bulk crystal in our DFT code (24 atoms): 33 s on 60 vCPUs (Intel Xeon).", "r²SCAN+rVV10 relaxation of a slab in our DFT code, 5 runs (48 to 144 atoms): 51 to 491 s each on 16 vCPUs (AMD EPYC, Intel Xeon).", "r²SCAN+rVV10 single point of a slab in our DFT code, 5 runs (48 to 144 atoms): 26 to 337 s each on 16 vCPUs (AMD EPYC, Intel Xeon)."]}